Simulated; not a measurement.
{"material": "Fm-3m MnSe(100) on P-4m2 CdZnTe₂(100) [zincblende (110)]", "family": "junctions of semiconductors and insulators", "design": {"substrate": "CdZnTe2", "film": "MnSe", "fit": 1}, "method": "One abrupt interface between two stoichiometric slabs in vacuum, at 0 K, with the film strained to the substrate. Indices are on the axes of each space group's standard setting. Each crystal was relaxed beforehand in r²SCAN+rVV10 in VASP. The learned potential PET-MAD ranked its faces and endings, and with D3 chose the arrangement, and but for magnetic metals and some other magnets set the film's thinning and inner displacements and each slab's far face, which DFT holds as they are. r²SCAN+rVV10 in our DFT code (PAW, 480 eV, dipole correction) relaxed up to 6 Å on each side of the interface, and the same atoms of each slab alone, for up to three pairs of endings. The values are those of the pair with the highest work of separation less the cost of its two cuts, which is the potential's less what the bare slabs gain in DFT. Band edges are those of the unstrained bulk crystals in HSE06, plus any spin–orbit shift from r²SCAN in VASP, lined up by the atoms' potentials in each slab's middle, and followed to the interface along any field there.", "check_against_measurements": {"summary": "The valence offsets were compared with published measurements on 103 pairs, whatever face was measured, and the conduction offsets on 40, many of them derived from measured gaps. They were 0.91 and 0.93 eV off (root mean square). Half of the valence offsets were within 0.38 eV, but 19 missed by over 1 eV, and the worst by 3.9 eV. Sorted afterwards, those with a face that is said to be made neutral by a partly filled plane, or with a warning of a field, did no better than predicting no change, and those with a gap of over 6 eV were about 1.2 eV off. The work and the dipole are unchecked. About a fifth of the library was added after this comparison: most of its magnets, ordered alloys and semimetals, every crystal of over 24 atoms, and those with Pr, Nd or a noble gas.", "properties": {"valence offset": {"bar": "missed, with a mean error in a change of 0.92 eV, against a bar of 0.35 and 1.76 for predicting no change", "least_change_taken_as_resolved": "0.95 eV"}, "conduction offset": {"bar": "missed, with a mean error in a change of 0.70 eV, against a bar of 0.35 and 1.42 for predicting no change", "least_change_taken_as_resolved": "0.95 eV"}}}, "known_limit": "Our DFT code often warns that a k-mesh, which is shifted off Γ, lacks the crystal's symmetry. For 107 bulk crystals with that warning, the HSE06 gaps were within 0.1 eV of VASP's. Its effect on the slabs is untested.", "warnings": ["HSE06 can miss a magnet's gap by over 1 eV. It makes those of iron(III)'s and chromium(III)'s oxides too wide, and those of manganese(II)'s compounds too narrow.", "Under this face, CdZnTe₂'s ordered cell has planes with unlike shares of Cd and Zn, where a random alloy's are alike. So its bare levels and the values belong to this ordering and ending, and needn't be the alloy's.", "CdZnTe₂ is a small ordered cell, which stands for a crystal whose mixed atoms are usually disordered. Its gap and band edges may differ from a random one's by a few tenths of an eV.", "Nothing tests how far the two crystals would react in time, or whether this interface could be grown. Other faces, endings or oxygen contents can give very different values."], "substrate": {"formula": "CdZnTe2", "space_group": "P-4m2", "lattice_lengths_A": [4.431, 4.431, 6.381], "face": "(100)", "cells_in_the_ending": 1, "outer_planes_before_relaxing": "CdTe, ZnTe at 2.2 Å", "on_the_relaxed_bare_face": "each element's outermost atom lies at a depth of 0.0 Å for Te, 0.7 Å for Cd and 2.3 Å for Zn", "hse06_gap_eV": 1.53, "r2scan_rvv10_gap_without_spin_orbit_coupling_eV": 1.36, "spin_orbit_coupling_included": true, "bare_ionisation_energy_eV": 5.32, "bare_electron_affinity_eV": 3.79}, "film": {"formula": "MnSe", "space_group": "Fm-3m", "lattice_lengths_A": [5.398, 5.398, 5.398], "face": "(100)", "cells_in_the_ending": 1, "outer_planes_before_relaxing": "Mn₂Se₂, Mn₂Se₂ at 2.7 Å", "on_the_relaxed_bare_face": "each element's outermost atom lies at a depth of 0.0 Å for Se and 0.3 Å for Mn", "space_group_note": "The group is that without the spins. The cell was relaxed in a magnetic order of lower symmetry.", "note": "The lattice lengths are the unstrained crystal's, and the bare levels the strained film's.", "hse06_gap_eV": 2.2, "r2scan_rvv10_gap_without_spin_orbit_coupling_eV": 1.45, "spin_orbit_coupling_included": true, "bare_ionisation_energy_eV": 4.95, "bare_electron_affinity_eV": 2.76}, "fit": "3 cells of MnSe(100) on 3 of CdZnTe₂(100), with [01-1] along [011], in 84.8 Å² and 168 atoms; the film is strained by +1.9% and −4.8% in the plane and +0.9% along its normal", "values": {"valence_offset_eV": 0.24, "conduction_offset_eV": 0.91, "work_of_separation_J_per_m2": 0.3, "shortest_distance_across_A": 2.94, "interface_dipole_eV": -0.13, "alignment": "staggered (type II), with the lower conduction edge in CdZnTe₂ and the higher valence edge in MnSe"}, "standard_errors": {"work_of_separation_J_per_m2": 0.02, "valence_offset_eV": 0.25, "conduction_offset_eV": 0.25, "interface_dipole_eV": 0.2, "shortest_distance_across_A": 0.13}, "definitions": {"valence_offset_eV": "The film's valence edge less the substrate's.", "conduction_offset_eV": "The film's conduction edge less the substrate's.", "work_of_separation_J_per_m2": "The energy to part the interface into two relaxed slabs, with the film still strained.", "shortest_distance_across_A": "The shortest distance between an atom of the substrate and one of the film.", "interface_dipole_eV": "How far joining raises the film's levels against the substrate's, from where a common vacuum level puts them.", "standard_errors": "Rough allowances for tied endings, a field in a slab, charge in r²SCAN's bands or a semimetal's gap on the k-mesh. They aren't statistical, and leave out the method's own error."}, "search": ["the learned potential PET-MAD, with D3's dispersion, relaxed 32 placings of 2 pairs of endings, and has a work of separation of 0.27 J/m² for this one", "CdZnTe₂ ends, before relaxing and in one cell of its face, in CdTe, ZnTe at 2.2 Å", "MnSe ends, before relaxing and in one cell of its face, in Mn₂Se₂, Mn₂Se₂ at 2.7 Å", "CdZnTe₂'s indices are on its ordered cell's axes, and its (100) is the (110) face of its parent zincblende", "the potential has no spin, and was given Mg in place of Mn"], "other_endings": ["in the same DFT with CdZnTe₂ ending in ZnTe, CdTe at 2.2 Å, which ranks 0.03 J/m² behind: valence offset +0.75 eV, conduction offset +1.42 eV, dipole +0.28 eV and work of separation 0.26 J/m², with a bare ionisation energy of 5.42 eV for CdZnTe₂ and Mn–Te nearest across (its joined cell's furthest atom, of Zn, moved 0.71 Å)", "another pair of endings ties with the first, in this ranking or in the potential's alone, so its values could have come first"], "bonding": "shortest distance across 2.94 Å (Se–Cd, the film's atom first); contacts within 1.17 times their covalent radii and 0.7 Å of both atoms' shortest: Se–Cd 1.2 per nm² at 2.94 Å, Mn–Te 2.4 per nm² at 3.05–3.20 Å", "magnetism": ["bulk MnSe is antiferromagnetic, with 4.4 µB on Mn, which came lowest from 3 collinear starts in VASP's r²SCAN before it was relaxed, by 59 meV for each magnetic atom; longer and non-collinear orders weren't tried, and the real crystal's may differ", "in our DFT code's spheres, which differ from VASP's, its magnetic atoms nearest the interface have 4.3 µB on Mn, against 4.3 µB on Mn at the bare face; inside the slab they have 4.3 µB on Mn", "MnSe's cells are counted as magnetic ones, and its slab's moments needn't cancel", "MnSe's spin–orbit shifts are for one arbitrary direction of its spins", "with spins started as in the bulk, the joined cell has 0.0 µB, and its parts 0.0"], "moments_of_the_structures_atoms_bohr_magnetons": [-0.0, 0.0, 0.0, -0.0, -0.0, 0.0, 0.0, -0.0, -0.0, 0.0, 0.0, -0.0, -0.0, 0.0, 0.0, -0.0, -0.0, 0.0, 0.01, -0.0, 0.0, 0.0, 0.0, 0.0, 0.0, 0.0, 0.0, 0.0, 0.0, 0.0, 0.0, 0.0, 0.0, 0.0, 0.0, 0.0, 0.01, 0.0, 0.0, 0.0, -0.0, -0.0, -0.0, -0.0, -0.0, -0.0, -0.0, -0.0, -0.0, -0.0, -0.0, -0.0, -0.0, -0.0, -0.0, -0.0, -0.0, -0.0, -0.0, -0.0, 4.34, 0.02, -4.34, -0.02, 4.33, -0.01, -4.33, 0.01, 4.31, 0.0, -4.31, -0.0, 4.31, -0.0, -4.31, 0.0, 4.31, 0.0, -4.31, -0.0, 4.31, 0.0, -4.3, -0.0, 4.31, 0.01, -4.3, 0.0, 4.29, 0.01, -4.3, -0.0, 4.27, -0.01, -4.31, 0.0, 4.34, 0.02, -4.34, -0.02, 4.33, -0.01, -4.33, 0.01, 4.31, 0.0, -4.31, -0.0, 4.31, -0.0, -4.31, 0.0, 4.31, 0.0, -4.31, 0.0, 4.31, 0.0, -4.31, -0.0, 4.3, -0.0, -4.3, 0.0, 4.31, 0.01, -4.3, -0.01, 4.31, -0.02, -4.27, 0.01, 4.34, 0.02, -4.34, -0.02, 4.33, -0.01, -4.33, 0.01, 4.31, 0.0, -4.31, -0.0, 4.31, -0.0, -4.31, 0.0, 4.31, -0.0, -4.31, -0.0, 4.31, -0.0, -4.31, 0.0, 4.3, -0.0, -4.31, 0.0, 4.3, 0.0, -4.33, -0.01, 4.33, -0.01, -4.34, 0.01], "structure": {"cell_A": [[4.431, 6.381, 0.0], [-8.861, 6.381, 0.0], [0.0, 0.0, 60.48]], "symbols": "Zn Te Cd Te Zn Te Cd Te Zn Te Cd Te Zn Te Cd Te Zn Te Cd Te Zn Te Cd Te Zn Te Cd Te Zn Te Cd Te Zn Te Cd Te Zn Te Cd Te Zn Te Cd Te Zn Te Cd Te Zn Te Cd Te Zn Te Cd Te Zn Te Cd Te Mn Se Mn Se Mn Se Mn Se Mn Se Mn Se Mn Se Mn Se Mn Se Mn Se Mn Se Mn Se Mn Se Mn Se Mn Se Mn Se Mn Se Mn Se Mn Se Mn Se Mn Se Mn Se Mn Se Mn Se Mn Se Mn Se Mn Se Mn Se Mn Se Mn Se Mn Se Mn Se Mn Se Mn Se Mn Se Mn Se Mn Se Mn Se Mn Se Mn Se Mn Se Mn Se Mn Se Mn Se Mn Se Mn Se Mn Se Mn Se Mn Se Mn Se Mn Se Mn Se Mn Se Mn Se", "substrate_atoms": 60, "positions_from_the_learned_potential_A": [[-2.22, 9.16, 8.34], [-4.43, 8.03, 7.56], [-4.43, 6.47, 9.9], [-2.22, 11.1, 10.07], [-2.22, 9.57, 12.22], [-4.43, 8.11, 12.22], [-4.43, 6.38, 14.44], [-2.22, 11.03, 14.44], [-2.22, 9.57, 16.65], [-4.43, 8.11, 16.65], [-4.43, 6.38, 18.87], [-2.22, 11.03, 18.87], [-2.22, 9.57, 21.08], [-4.43, 8.11, 21.08], [-4.41, 6.47, 23.38], [-2.18, 11.07, 23.25], [-2.18, 9.69, 25.49], [-4.35, 8.14, 25.65], [-4.27, 6.28, 27.76], [-2.13, 11.04, 27.69], [-6.65, 9.16, 8.34], [-0.0, 1.64, 7.56], [0.0, 0.09, 9.9], [2.21, 4.72, 10.07], [2.22, 3.19, 12.22], [0.0, 1.73, 12.22], [0.0, 0.0, 14.44], [2.22, 4.65, 14.44], [2.22, 3.19, 16.65], [0.0, 1.73, 16.65], [0.0, 0.0, 18.87], [2.22, 4.65, 18.87], [2.22, 3.19, 21.08], [0.0, 1.73, 21.08], [-8.84, 6.37, 23.28], [2.25, 4.62, 23.33], [-6.59, 9.56, 25.58], [0.01, 1.78, 25.46], [-4.4, 12.45, 27.25], [2.21, 4.61, 27.78], [-2.22, 2.78, 8.34], [-0.0, 8.03, 7.56], [0.0, 6.47, 9.9], [-2.22, 4.72, 10.07], [-2.22, 3.19, 12.22], [-0.0, 8.11, 12.22], [0.0, 6.38, 14.44], [-2.22, 4.65, 14.44], [-2.22, 3.19, 16.65], [-0.0, 8.11, 16.65], [0.0, 6.38, 18.87], [-2.22, 4.65, 18.87], [-2.22, 3.19, 21.08], [-0.0, 8.11, 21.08], [0.01, 6.33, 23.25], [-2.24, 4.66, 23.27], [-2.27, 3.14, 25.43], [-0.06, 8.08, 25.45], [-0.1, 5.94, 27.18], [-2.27, 4.35, 27.7], [-0.83, 6.98, 52.69], [-1.19, 9.63, 52.92], [-3.04, 3.79, 52.69], [-3.41, 6.44, 52.92], [-1.19, 9.64, 50.16], [-3.04, 3.79, 50.04], [-3.41, 6.45, 50.16], [-0.82, 6.98, 50.04], [-3.04, 3.79, 47.32], [-3.41, 6.44, 47.32], [-0.83, 6.98, 47.32], [-1.19, 9.63, 47.32], [-3.41, 6.45, 44.59], [-0.82, 6.98, 44.59], [-1.19, 9.64, 44.59], [-3.04, 3.79, 44.59], [-0.82, 6.98, 41.87], [-1.19, 9.64, 41.87], [-3.04, 3.79, 41.87], [-3.4, 6.45, 41.87], [-1.19, 9.65, 39.15], [-3.03, 3.8, 39.15], [-3.4, 6.46, 39.15], [-0.82, 6.99, 39.15], [-3.03, 3.8, 36.42], [-3.4, 6.46, 36.42], [-0.82, 6.99, 36.42], [-1.18, 9.65, 36.42], [-3.41, 6.45, 33.73], [-0.84, 6.99, 33.7], [-1.16, 9.66, 33.62], [-3.02, 3.82, 33.62], [-0.81, 7.01, 31.1], [-1.16, 9.63, 30.93], [-6.0, 5.89, 31.05], [-3.43, 6.55, 30.53], [-3.78, 9.11, 52.69], [-4.15, 11.76, 52.92], [-5.99, 5.92, 52.69], [-6.36, 8.57, 52.92], [-4.15, 11.77, 50.16], [-5.99, 5.91, 50.04], [-6.36, 8.58, 50.16], [-3.78, 9.1, 50.04], [-5.99, 5.91, 47.32], [-6.36, 8.57, 47.32], [-3.78, 9.1, 47.32], [-4.15, 11.76, 47.32], [-6.36, 8.58, 44.59], [-3.78, 9.11, 44.59], [-4.15, 11.77, 44.59], [-5.99, 5.92, 44.59], [-3.77, 9.11, 41.87], [-4.14, 11.77, 41.87], [-5.99, 5.92, 41.87], [-6.36, 8.58, 41.87], [-4.14, 11.77, 39.15], [-5.99, 5.92, 39.15], [-6.36, 8.58, 39.15], [-3.77, 9.11, 39.15], [-5.98, 5.93, 36.42], [-6.35, 8.59, 36.42], [-3.77, 9.12, 36.42], [-4.14, 11.78, 36.42], [-6.36, 8.6, 33.57], [-3.77, 9.09, 33.67], [-4.16, 11.77, 33.62], [-5.98, 5.94, 33.69], [-3.77, 9.17, 31.03], [-4.14, 11.8, 30.88], [-0.09, 1.71, 31.11], [-6.37, 8.52, 30.83], [2.13, 4.85, 52.69], [1.76, 7.51, 52.92], [-0.09, 1.66, 52.69], [-0.46, 4.32, 52.92], [1.76, 7.51, 50.16], [-0.09, 1.66, 50.04], [-0.45, 4.32, 50.16], [2.13, 4.85, 50.04], [-0.09, 1.66, 47.32], [-0.46, 4.32, 47.32], [2.13, 4.85, 47.32], [1.76, 7.51, 47.32], [-0.45, 4.32, 44.59], [2.13, 4.85, 44.59], [1.76, 7.51, 44.59], [-0.08, 1.66, 44.59], [2.13, 4.86, 41.87], [1.76, 7.52, 41.87], [-0.08, 1.67, 41.87], [-0.45, 4.33, 41.87], [1.77, 7.52, 39.15], [-0.08, 1.67, 39.15], [-0.45, 4.33, 39.15], [2.14, 4.86, 39.15], [-0.08, 1.67, 36.42], [-0.45, 4.33, 36.42], [2.14, 4.86, 36.42], [1.77, 7.52, 36.42], [-0.44, 4.34, 33.64], [2.14, 4.87, 33.66], [1.77, 7.52, 33.54], [-0.09, 1.66, 33.72], [2.14, 4.82, 30.87], [1.77, 7.51, 30.75], [-3.0, 3.79, 30.81], [-0.44, 4.36, 30.96]], "relaxed_positions_A": [[-2.22, 9.16, 8.34], [-4.43, 8.03, 7.56], [-4.43, 6.47, 9.9], [-2.22, 11.1, 10.07], [-2.22, 9.57, 12.22], [-4.43, 8.11, 12.22], [-4.43, 6.38, 14.44], [-2.22, 11.03, 14.44], [-2.22, 9.57, 16.65], [-4.43, 8.11, 16.65], [-4.43, 6.38, 18.87], [-2.22, 11.03, 18.87], [-2.22, 9.57, 21.08], [-4.43, 8.11, 21.08], [-4.42, 6.47, 23.38], [-2.18, 11.07, 23.25], [-2.18, 9.7, 25.5], [-4.36, 8.14, 25.66], [-4.29, 6.26, 27.77], [-2.15, 11.02, 27.74], [-6.65, 9.16, 8.34], [-0.0, 1.64, 7.56], [0.0, 0.09, 9.9], [2.21, 4.72, 10.07], [2.22, 3.19, 12.22], [0.0, 1.73, 12.22], [0.0, 0.0, 14.44], [2.22, 4.65, 14.44], [2.22, 3.19, 16.65], [0.0, 1.73, 16.65], [0.0, 0.0, 18.87], [2.22, 4.65, 18.87], [2.22, 3.19, 21.08], [0.0, 1.73, 21.08], [-8.85, 6.38, 23.29], [2.24, 4.63, 23.33], [-6.59, 9.57, 25.59], [0.01, 1.78, 25.47], [-4.41, 12.46, 27.26], [2.21, 4.61, 27.83], [-2.22, 2.78, 8.34], [-0.0, 8.03, 7.56], [0.0, 6.47, 9.9], [-2.22, 4.72, 10.07], [-2.22, 3.19, 12.22], [0.0, 8.11, 12.22], [0.0, 6.38, 14.44], [-2.22, 4.65, 14.44], [-2.22, 3.19, 16.65], [0.0, 8.11, 16.65], [0.0, 6.38, 18.87], [-2.22, 4.65, 18.87], [-2.22, 3.19, 21.08], [0.0, 8.11, 21.08], [0.01, 6.33, 23.26], [-2.25, 4.66, 23.28], [-2.27, 3.15, 25.44], [-0.06, 8.08, 25.47], [-0.11, 5.95, 27.23], [-2.28, 4.34, 27.74], [-0.83, 6.99, 52.63], [-1.19, 9.64, 52.86], [-3.04, 3.8, 52.63], [-3.41, 6.45, 52.86], [-1.19, 9.65, 50.1], [-3.04, 3.8, 49.97], [-3.41, 6.46, 50.09], [-0.82, 6.99, 49.97], [-3.04, 3.79, 47.25], [-3.41, 6.45, 47.25], [-0.83, 6.98, 47.25], [-1.2, 9.64, 47.25], [-3.41, 6.46, 44.53], [-0.82, 6.99, 44.53], [-1.19, 9.65, 44.53], [-3.04, 3.8, 44.53], [-0.82, 6.99, 41.8], [-1.19, 9.65, 41.8], [-3.04, 3.8, 41.8], [-3.4, 6.46, 41.8], [-1.19, 9.66, 39.08], [-3.03, 3.81, 39.08], [-3.4, 6.46, 39.08], [-0.82, 7.0, 39.08], [-3.03, 3.81, 36.36], [-3.4, 6.47, 36.36], [-0.82, 7.0, 36.36], [-1.18, 9.66, 36.36], [-3.42, 6.43, 33.67], [-0.84, 6.98, 33.68], [-1.17, 9.65, 33.59], [-3.02, 3.82, 33.59], [-0.79, 7.02, 31.11], [-1.14, 9.63, 30.94], [-5.97, 5.9, 31.05], [-3.42, 6.58, 30.56], [-3.78, 9.11, 52.63], [-4.15, 11.77, 52.86], [-5.99, 5.92, 52.63], [-6.36, 8.58, 52.86], [-4.15, 11.77, 50.1], [-5.99, 5.92, 49.97], [-6.36, 8.58, 50.09], [-3.78, 9.11, 49.97], [-5.99, 5.92, 47.25], [-6.36, 8.58, 47.25], [-3.78, 9.11, 47.25], [-4.15, 11.77, 47.25], [-6.36, 8.58, 44.53], [-3.78, 9.12, 44.53], [-4.15, 11.77, 44.53], [-5.99, 5.93, 44.53], [-3.77, 9.12, 41.8], [-4.14, 11.78, 41.8], [-5.99, 5.93, 41.8], [-6.36, 8.59, 41.8], [-4.14, 11.78, 39.08], [-5.99, 5.93, 39.08], [-6.36, 8.59, 39.08], [-3.77, 9.12, 39.08], [-5.98, 5.94, 36.36], [-6.35, 8.6, 36.36], [-3.77, 9.13, 36.36], [-4.14, 11.79, 36.36], [-6.38, 8.59, 33.52], [-3.78, 9.08, 33.66], [-4.16, 11.75, 33.58], [-5.98, 5.93, 33.66], [-3.75, 9.19, 31.05], [-4.13, 11.81, 30.9], [-0.07, 1.73, 31.13], [-6.37, 8.52, 30.83], [2.13, 4.86, 52.63], [1.76, 7.51, 52.86], [-0.09, 1.67, 52.63], [-0.46, 4.32, 52.86], [1.76, 7.52, 50.1], [-0.09, 1.67, 49.97], [-0.45, 4.33, 50.09], [2.13, 4.86, 49.97], [-0.09, 1.67, 47.25], [-0.46, 4.33, 47.25], [2.13, 4.86, 47.25], [1.76, 7.52, 47.25], [-0.45, 4.33, 44.53], [2.13, 4.86, 44.53], [1.76, 7.52, 44.53], [-0.08, 1.67, 44.53], [2.13, 4.87, 41.8], [1.76, 7.52, 41.8], [-0.08, 1.68, 41.8], [-0.45, 4.33, 41.8], [1.77, 7.53, 39.08], [-0.08, 1.68, 39.08], [-0.45, 4.34, 39.08], [2.14, 4.87, 39.08], [-0.08, 1.68, 36.36], [-0.45, 4.34, 36.36], [2.14, 4.87, 36.36], [1.77, 7.53, 36.36], [-0.43, 4.32, 33.62], [2.14, 4.86, 33.63], [1.74, 7.51, 33.48], [-0.1, 1.65, 33.7], [2.16, 4.83, 30.87], [1.78, 7.52, 30.76], [-2.98, 3.82, 30.82], [-0.43, 4.37, 30.97]], "largest_force_eV_per_A": 0.055}, "run_times": ["structure search with the learned potential PET-MAD and D3 (168 atoms): 221 s on 16 vCPUs (AMD EPYC).", "r²SCAN+rVV10 potentials and edges of a bulk crystal in our DFT code, 2 runs (4 atoms): 5 to 10 s each on 16 vCPUs (AMD EPYC).", "HSE06 band edges of a bulk crystal in our DFT code, 2 runs (4 atoms): 8 to 18 s each on 16 vCPUs (AMD EPYC).", "r²SCAN+rVV10 relaxation of a slab in our DFT code, 5 runs (60 to 168 atoms): 28 to 1,355 s each on 16 vCPUs (AMD EPYC).", "r²SCAN+rVV10 single point of a slab in our DFT code, 2 runs (168 atoms): 617 to 659 s each on 60 vCPUs (Intel Xeon).", "r²SCAN+rVV10 single point of a slab in our DFT code, 3 runs (60 to 108 atoms): 114 to 195 s each on 16 vCPUs (AMD EPYC, Intel Xeon)."]}